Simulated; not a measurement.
{"material": "P6₃/mmc SrIn₂P₂(10-10) on R-3m KDyS₂(10-14)", "family": "junctions of semiconductors and insulators", "design": {"substrate": "KDyS2", "film": "SrIn2P2", "fit": 1}, "method": "One abrupt interface between two stoichiometric slabs in vacuum, at 0 K, with the film strained to the substrate. Indices are on the axes of each space group's standard setting. Each crystal was relaxed beforehand in r²SCAN+rVV10 in VASP. The learned potential PET-MAD ranked its faces and endings, and with D3 chose the arrangement, and but for magnetic metals and some other magnets set the film's thinning and inner displacements and each slab's far face, which DFT holds as they are. r²SCAN+rVV10 in our DFT code (PAW, 480 eV, dipole correction) relaxed up to 6 Å on each side of the interface, and the same atoms of each slab alone, for up to three pairs of endings. The values are those of the pair with the highest work of separation less the cost of its two cuts, which is the potential's less what the bare slabs gain in DFT. Band edges are those of the unstrained bulk crystals in HSE06, plus any spin–orbit shift from r²SCAN in VASP, lined up by the atoms' potentials in each slab's middle, and followed to the interface along any field there.", "check_against_measurements": {"summary": "The valence offsets were compared with published measurements on 103 pairs, whatever face was measured, and the conduction offsets on 40, many of them derived from measured gaps. They were 0.91 and 0.93 eV off (root mean square). Half of the valence offsets were within 0.38 eV, but 19 missed by over 1 eV, and the worst by 3.9 eV. Sorted afterwards, those with a face that is said to be made neutral by a partly filled plane, or with a warning of a field, did no better than predicting no change, and those with a gap of over 6 eV were about 1.2 eV off. The work and the dipole are unchecked. About a fifth of the library was added after this comparison: most of its magnets, ordered alloys and semimetals, every crystal of over 24 atoms, and those with Pr, Nd or a noble gas.", "properties": {"valence offset": {"bar": "missed, with a mean error in a change of 0.92 eV, against a bar of 0.35 and 1.76 for predicting no change", "least_change_taken_as_resolved": "0.95 eV"}, "conduction offset": {"bar": "missed, with a mean error in a change of 0.70 eV, against a bar of 0.35 and 1.42 for predicting no change", "least_change_taken_as_resolved": "0.95 eV"}}}, "known_limit": "Where our DFT code holds a lanthanide's 4f shell in the core, it uses pslibrary's PAW files with an added f projector. That projector was set by agreement with VASP, so a repeat in VASP isn't wholly independent.", "warnings": ["The 4f electrons of Dy are held in the core, as for a trivalent atom, by pslibrary's PAW files with an added f projector that was set by agreement with VASP.", "Nothing tests how far the two crystals would react in time, or whether this interface could be grown. Other faces, endings or oxygen contents can give very different values."], "caution": "Some of these results are doubtful; see the notes after them.", "substrate": {"formula": "KDyS2", "space_group": "R-3m", "lattice_lengths_A": [4.018, 4.018, 21.822], "face": "(10-14)", "cells_in_the_ending": 1, "outer_planes_before_relaxing": "KDyS, S at 0.4 Å, KDyS at 3.1 Å", "on_the_relaxed_bare_face": "each element's outermost atom lies at a depth of 0.0 Å for K, 0.0 Å for S and 0.4 Å for Dy", "hse06_gap_eV": 3.16, "r2scan_rvv10_gap_without_spin_orbit_coupling_eV": 2.63, "spin_orbit_coupling_included": true, "bare_ionisation_energy_eV": 5.37, "bare_electron_affinity_eV": 2.21}, "film": {"formula": "SrIn2P2", "space_group": "P6_3/mmc", "lattice_lengths_A": [4.108, 4.108, 17.88], "face": "(10-10)", "cells_in_the_ending": 1, "outer_planes_before_relaxing": "In₂, P₂ at 1.2 Å, Sr₂ at 2.4 Å", "on_the_relaxed_bare_face": "each element's outermost atom lies at a depth of 0.0 Å for In, 0.5 Å for P and 1.9 Å for Sr", "note": "The lattice lengths are the unstrained crystal's, and the bare levels the strained film's.", "hse06_gap_eV": 1.0, "r2scan_rvv10_gap_without_spin_orbit_coupling_eV": 0.78, "spin_orbit_coupling_included": true, "bare_ionisation_energy_eV": 3.21, "bare_electron_affinity_eV": 2.21}, "fit": "1 cell of SrIn₂P₂(10-10) on 2 of KDyS₂(10-14), with [1-210] along [1-210], in 69.3 Å² and 126 atoms; the film is strained by −2.2% and −3.5% in the plane and +1.8% along its normal", "values": {"valence_offset_eV": 2.59, "conduction_offset_eV": 0.43, "work_of_separation_J_per_m2": 0.67, "shortest_distance_across_A": 2.52, "interface_dipole_eV": 0.43, "alignment": "staggered (type II), with the lower conduction edge in KDyS₂ and the higher valence edge in SrIn₂P₂"}, "standard_errors": {}, "definitions": {"valence_offset_eV": "The film's valence edge less the substrate's.", "conduction_offset_eV": "The film's conduction edge less the substrate's.", "work_of_separation_J_per_m2": "The energy to part the interface into two relaxed slabs, with the film still strained.", "shortest_distance_across_A": "The shortest distance between an atom of the substrate and one of the film.", "interface_dipole_eV": "How far joining raises the film's levels against the substrate's, from where a common vacuum level puts them."}, "search": ["the learned potential PET-MAD, with D3's dispersion, relaxed 32 placings, and has a work of separation of 0.65 J/m² for this one", "KDyS₂ ends, before relaxing and in one cell of its face, in KDyS, S at 0.4 Å, KDyS at 3.1 Å", "SrIn₂P₂ ends, before relaxing and in one cell of its face, in In₂, P₂ at 1.2 Å, Sr₂ at 2.4 Å", "the potential has no spin, and was given Y in place of Dy"], "other_endings": [], "bonding": "shortest distance across 2.52 Å (In–S, the film's atom first); contacts within 1.17 times their covalent radii and 0.7 Å of both atoms' shortest: In–S 2.9 per nm² at 2.52–2.66 Å, P–Dy 2.9 per nm² at 3.03–3.15 Å, Sr–S 1.4 per nm² at 3.13 Å, P–K 1.4 per nm² at 3.36 Å", "structure": {"cell_A": [[4.018, 0.0, 0.0], [0.0, 17.256, 0.0], [0.0, 0.0, 60.48]], "symbols": "S K Dy S S K Dy S S K Dy S S K Dy S S K Dy S S K Dy S S K Dy S S K Dy S S K Dy S S K Dy S S K Dy S S K Dy S S K Dy S S K Dy S In In P P Sr Sr In In P P In In P P Sr Sr In In P P In In P P Sr Sr In In P P In In P P Sr Sr In In P P In In P P Sr Sr In In P P In In P P Sr Sr In In P P In In P P Sr Sr P P In In", "substrate_atoms": 56, "positions_from_the_learned_potential_A": [[2.01, 8.45, 7.53], [0.01, 5.97, 7.53], [4.02, 1.56, 7.91], [2.01, 3.48, 7.88], [0.0, 1.69, 10.56], [2.01, 7.85, 10.63], [2.01, 3.6, 10.63], [4.02, 5.45, 10.81], [2.01, 3.58, 13.41], [0.0, 1.14, 13.59], [0.0, 5.46, 13.59], [2.01, 7.33, 13.77], [0.0, 5.45, 16.34], [2.01, 3.01, 16.52], [2.01, 7.33, 16.52], [0.0, 0.57, 16.7], [2.01, 7.33, 19.27], [0.0, 4.88, 19.45], [0.0, 0.57, 19.45], [2.01, 2.44, 19.64], [0.0, 0.54, 22.28], [2.01, 6.68, 22.18], [2.01, 2.35, 22.4], [0.0, 4.2, 22.66], [2.01, 2.61, 25.84], [4.01, 16.96, 27.39], [0.0, 4.38, 25.36], [2.01, 6.24, 25.05], [2.01, 17.08, 7.53], [0.01, 14.6, 7.53], [4.02, 10.19, 7.91], [2.01, 12.11, 7.88], [0.0, 10.31, 10.56], [2.01, 16.48, 10.63], [2.01, 12.23, 10.63], [4.02, 14.08, 10.81], [2.01, 12.21, 13.41], [0.0, 9.77, 13.59], [-0.0, 14.08, 13.59], [2.01, 15.96, 13.77], [-0.0, 14.08, 16.34], [2.01, 11.64, 16.52], [2.01, 15.96, 16.52], [-0.0, 9.2, 16.7], [2.01, 15.95, 19.27], [-0.0, 13.51, 19.45], [-0.0, 9.2, 19.45], [2.01, 11.07, 19.64], [0.0, 9.21, 22.14], [2.02, 15.44, 22.74], [2.01, 11.08, 22.32], [0.0, 12.96, 22.74], [2.01, 10.86, 25.02], [0.0, 8.53, 24.98], [0.0, 12.74, 25.48], [2.01, 14.41, 26.22], [2.01, 15.75, 52.92], [2.02, 1.24, 52.95], [0.01, 2.55, 52.23], [0.01, 14.43, 52.21], [2.02, 12.55, 50.9], [2.01, 4.42, 50.9], [0.0, 15.74, 49.79], [0.0, 1.24, 49.8], [0.0, 6.08, 49.7], [0.01, 10.88, 49.7], [2.02, 9.83, 48.52], [2.01, 7.14, 48.52], [2.01, 2.29, 48.57], [2.01, 14.68, 48.57], [0.01, 12.75, 47.33], [0.0, 4.21, 47.33], [2.01, 15.76, 46.14], [2.02, 1.2, 46.14], [2.01, 6.02, 46.09], [2.02, 10.93, 46.09], [0.01, 9.82, 44.87], [4.02, 7.14, 44.86], [0.01, 2.31, 44.92], [0.0, 14.65, 44.91], [2.02, 12.79, 43.69], [2.01, 4.17, 43.69], [0.0, 15.76, 42.52], [0.01, 1.2, 42.52], [4.02, 6.02, 42.47], [0.01, 10.93, 42.47], [2.02, 9.82, 41.25], [2.01, 7.14, 41.24], [2.01, 2.31, 41.3], [2.01, 14.65, 41.29], [0.01, 12.79, 40.07], [0.0, 4.17, 40.07], [2.01, 15.76, 38.9], [2.02, 1.2, 38.9], [2.01, 6.02, 38.85], [2.02, 10.93, 38.85], [0.01, 9.82, 37.63], [4.02, 7.14, 37.62], [0.01, 2.31, 37.68], [0.0, 14.65, 37.67], [2.02, 12.79, 36.45], [2.01, 4.17, 36.45], [0.0, 15.76, 35.28], [0.01, 1.2, 35.28], [4.02, 6.02, 35.23], [0.01, 10.93, 35.23], [2.02, 9.82, 34.01], [2.01, 7.14, 34.0], [2.01, 2.31, 34.06], [2.01, 14.65, 34.05], [0.01, 12.87, 32.78], [0.0, 4.07, 32.74], [2.01, 15.78, 31.68], [2.01, 1.19, 31.66], [2.01, 5.99, 31.62], [2.02, 10.98, 31.61], [0.01, 9.87, 30.49], [0.0, 7.09, 30.5], [0.0, 2.11, 30.36], [0.0, 14.84, 30.41], [2.01, 13.25, 29.09], [2.01, 3.6, 28.92], [0.0, 5.75, 28.17], [0.0, 11.2, 28.12], [2.01, 9.84, 27.47], [2.01, 7.08, 27.44]], "relaxed_positions_A": [[2.01, 8.45, 7.53], [0.01, 5.97, 7.53], [4.02, 1.56, 7.91], [2.01, 3.48, 7.88], [0.0, 1.69, 10.56], [2.01, 7.85, 10.63], [2.01, 3.6, 10.63], [4.02, 5.45, 10.81], [2.01, 3.58, 13.41], [0.0, 1.14, 13.59], [0.0, 5.46, 13.59], [2.01, 7.33, 13.77], [0.0, 5.45, 16.34], [2.01, 3.01, 16.52], [2.01, 7.33, 16.52], [0.0, 0.57, 16.7], [2.01, 7.33, 19.27], [0.0, 4.88, 19.45], [0.0, 0.57, 19.45], [2.01, 2.44, 19.64], [0.0, 0.54, 22.23], [2.01, 6.68, 22.14], [2.01, 2.36, 22.48], [0.0, 4.24, 22.56], [2.01, 2.59, 25.38], [4.01, 16.81, 27.8], [0.0, 4.38, 25.25], [2.01, 6.26, 24.99], [2.01, 17.08, 7.53], [0.01, 14.6, 7.53], [4.02, 10.19, 7.91], [2.01, 12.11, 7.88], [0.0, 10.31, 10.56], [2.01, 16.48, 10.63], [2.01, 12.23, 10.63], [4.02, 14.08, 10.81], [2.01, 12.21, 13.41], [0.0, 9.77, 13.59], [0.0, 14.08, 13.59], [2.01, 15.96, 13.77], [0.0, 14.08, 16.34], [2.01, 11.64, 16.52], [2.01, 15.96, 16.52], [0.0, 9.2, 16.7], [2.01, 15.95, 19.27], [0.0, 13.51, 19.45], [0.0, 9.2, 19.45], [2.01, 11.07, 19.64], [0.0, 9.23, 22.12], [2.01, 15.48, 22.87], [2.01, 11.1, 22.33], [0.0, 12.96, 22.76], [2.01, 10.84, 25.01], [0.0, 8.53, 24.97], [0.0, 12.71, 25.52], [2.01, 14.34, 26.29], [2.01, 15.7, 52.97], [2.01, 1.19, 53.0], [0.0, 2.5, 52.28], [0.0, 14.38, 52.26], [2.01, 12.5, 50.95], [2.01, 4.37, 50.95], [0.0, 15.69, 49.84], [0.0, 1.19, 49.85], [-0.0, 6.03, 49.75], [0.01, 10.83, 49.75], [2.01, 9.78, 48.57], [2.01, 7.09, 48.57], [2.01, 2.24, 48.62], [2.01, 14.63, 48.62], [0.0, 12.7, 47.38], [-0.0, 4.16, 47.38], [2.01, 15.71, 46.19], [2.01, 1.15, 46.19], [2.01, 5.97, 46.14], [2.02, 10.88, 46.14], [0.01, 9.77, 44.92], [4.01, 7.09, 44.91], [0.0, 2.26, 44.97], [0.0, 14.6, 44.96], [2.01, 12.74, 43.74], [2.01, 4.12, 43.74], [0.0, 15.71, 42.57], [0.0, 1.15, 42.57], [4.02, 5.97, 42.52], [0.01, 10.88, 42.52], [2.02, 9.77, 41.3], [2.0, 7.09, 41.29], [2.01, 2.26, 41.35], [2.01, 14.6, 41.34], [0.01, 12.74, 40.12], [0.0, 4.12, 40.12], [2.01, 15.71, 38.95], [2.01, 1.15, 38.95], [2.01, 5.97, 38.9], [2.02, 10.88, 38.9], [0.01, 9.77, 37.68], [4.01, 7.09, 37.67], [0.0, 2.26, 37.73], [0.0, 14.6, 37.72], [2.01, 12.74, 36.5], [2.01, 4.12, 36.5], [0.0, 15.71, 35.33], [0.0, 1.15, 35.33], [4.02, 5.97, 35.28], [0.01, 10.88, 35.28], [2.02, 9.77, 34.06], [2.0, 7.09, 34.05], [2.01, 2.26, 34.11], [2.01, 14.6, 34.1], [0.0, 12.83, 32.84], [0.0, 4.03, 32.84], [2.01, 15.72, 31.74], [2.01, 1.15, 31.72], [2.01, 5.94, 31.63], [2.01, 10.92, 31.64], [0.0, 9.82, 30.52], [0.0, 7.02, 30.49], [0.0, 2.08, 30.41], [0.0, 14.77, 30.46], [2.01, 13.15, 29.18], [2.01, 3.78, 29.23], [0.0, 5.7, 28.11], [0.0, 11.15, 28.13], [2.01, 9.8, 27.47], [2.01, 7.04, 27.39]], "largest_force_eV_per_A": 0.043}, "notes_on_the_results": {"warnings": ["In the slab of SrIn₂P₂, the elements' potentials have shifted from the bulk's by amounts that differ by 0.31 eV, and their mean places its edges.", "Alone, the slab of SrIn₂P₂ has states deep in its gap, as a face that isn't fully reconstructed does. Its bare levels, the dipole and the work may therefore be far from a real surface's, and so may the line-up where the crystals hardly bond.", "The joined cell has rearranged, moving an atom of K in KDyS₂ by 2.5 Å, and another search could end elsewhere.", "The crystals have begun to react or mix, and the values include that. These atoms have lost at least half of their shortest bonds to their own crystal, and are bonded to the other: 1 K of KDyS₂ (from S to P)."]}, "run_times": ["structure search with the learned potential PET-MAD and D3 (126 atoms): 207 s on 16 vCPUs (AMD EPYC).", "r²SCAN+rVV10 potentials and edges of a bulk crystal in our DFT code, 2 runs (4 to 10 atoms): 7 s each on 16 vCPUs (AMD EPYC, Intel Xeon).", "HSE06 band edges of a bulk crystal in our DFT code (4 atoms): 57 s on 16 vCPUs (AMD EPYC).", "HSE06 band edges of a bulk crystal in our DFT code (10 atoms): 7 s on 16 vCPUs (AMD EPYC).", "r²SCAN+rVV10 relaxation of a slab in our DFT code, 3 runs (56 to 126 atoms): 104 to 718 s each on 16 vCPUs (AMD EPYC, Intel Xeon).", "r²SCAN+rVV10 single point of a slab in our DFT code, 3 runs (56 to 126 atoms): 40 to 174 s each on 16 vCPUs (AMD EPYC, Intel Xeon)."]}